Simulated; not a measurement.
{"subject": "Segregation of Si to the Σ27 (115)[1-10] symmetric tilt boundary of Cu (fcc)", "series": ["Guests at the Σ27 (115)[1-10] symmetric tilt boundary of Cu (fcc), in which the guest changes", "Si at the grain boundaries of Cu (fcc), in which the boundary changes", "Si at the Σ27 (115)[1-10] symmetric tilt boundary of fcc metals, in which the host changes"], "method": "Plane-wave PAW r²SCAN, at a cutoff of 450 eV, with no spin–orbit coupling, zero-point energy or entropy. The periodic cell has 216 sites and one guest for every 1.00 nm² of the boundary, 7.6 Å from its images. Its size is fixed, and its second boundary, whose atoms are held, is 12.5 Å away. The learned potential PET-MAD proposed forms at the boundary from 68 starts. r²SCAN relaxed 9 of those forms, mostly the likeliest to be lowest. The perfect crystal, in a cell of 108 sites, was searched likewise. The starts had the guest both on sites and in holes, and an atom that it replaces goes to the perfect crystal. A guest beside a vacancy wasn't tried, and a large one may lie lower there. Relaxations ran to 0.015 eV/Å, looser than the program's default, on 3 k-points with a Gaussian smearing of 0.25 eV. Each energy is a single point on 24 k-points, at a smearing of 0.15 eV, with a search for lower electronic states, extrapolated to no smearing. In those the program solves a few k-points and interpolates to the rest, which isn't its default, and the search's trials take a coarser mesh. The other cells' meshes are about as dense. The other methods are such single points on r²SCAN's lowest structures, scaled to their own volume of Cu: PBEsol (360 eV, lengths × 0.9964) and RPBE (360 eV, lengths × 1.0269). Neighbours are an element's atoms up to 1.25 times as far as its nearest. A segregation energy is a form's energy less that of the guest's lowest form in the perfect crystal, so a negative one means that the boundary binds it. Whether the guest would dissolve or precipitate isn't tested.", "known_errors": "In our tests on 14 cases in metals, twice the area moved the lowest segregation energy by 0.04 eV on average (6% of the mean size, and at most 0.20 eV), and the change in the work of separation by 0.05 eV on average (5% of the mean size, and at most 0.39 eV). Harder searches on other potentials found a form over 0.05 eV lower, in the bulk or at the boundary, in none of 40 random cases, and on the faces in 1 of 40.", "lab_check": "This sort missed its lab check, of segregation energies in metals. Differences between guests' enthalpies in one metal were off by 0.43 eV, or 139% of their measured size. The median of three of our higher-energy boundaries stood for a polycrystal. Ours is the lowest site's energy at 0 K, while a measurement is made hot, and averages over many sites.", "clean_boundary": {"method": "r²SCAN", "crystal": "fcc", "sigma": 27, "disorientation_deg": 31.59, "energy_J_m2": 0.767, "excess_volume_A": 0.1, "work_of_separation_J_m2": 3.08, "roomiest_hole_radius_A": 1.9, "roomiest_hole_radius_in_the_bulk_A": 1.79, "repeat_in_coincidence_cells": 2, "found_by": "A search of 4,129 trials on interatomic potentials, ranked by the learned PET-MAD, varied the grains' slide, the boundary's number of atoms and its repeat, at the crystal's composition. r²SCAN relaxed the lowest candidates, and this is the lowest of those that ended soundly, or the simplest that ties with it. Another form lies within 3% of its energy."}, "in_the_perfect_crystal": [{"form": "in place of Cu", "r²SCAN": {"site_without_the_guest": {"neighbours": "12 Cu at a mean 2.53 Å", "Voronoi_volume_A3": 11.4}, "guest_to_neighbours_A": {"Cu": [2.52, 2.52, 2.52, 2.52, 2.52, 2.52, 2.52, 2.52, 2.52, 2.52, 2.52, 2.52]}, "guest_Voronoi_volume_A3": 11.3, "largest_move_of_the_host_A": 0.02, "guest_Bader_charge_e": 0.1}}], "at_the_boundary": [{"form": "in place of Cu, 1.0 Å from the plane", "such_places_per_nm2": 6.02, "r²SCAN": {"site_without_the_guest": {"neighbours": "12 Cu at a mean 2.53 Å", "Voronoi_volume_A3": 11.4}, "guest_to_neighbours_A": {"Cu": [2.39, 2.39, 2.44, 2.44, 2.47, 2.47, 2.53, 2.53, 2.59, 2.59, 2.7, 2.7]}, "guest_Voronoi_volume_A3": 11.2, "largest_move_of_the_host_A": 0.06, "guest_Bader_charge_e": 0.13, "segregation_energy_eV": -0.13}}, {"form": "in place of Cu, 1.4 Å from the plane", "such_places_per_nm2": 6.02, "r²SCAN": {"site_without_the_guest": {"neighbours": "11 Cu at a mean 2.49 Å", "Voronoi_volume_A3": 11.5}, "guest_to_neighbours_A": {"Cu": [2.45, 2.45, 2.46, 2.46, 2.47, 2.47, 2.47, 2.48, 2.48, 2.53, 2.53]}, "guest_Voronoi_volume_A3": 11.3, "largest_move_of_the_host_A": 0.04, "guest_Bader_charge_e": 0.16, "segregation_energy_eV": -0.09}}, {"form": "in place of Cu, 0.7 Å from the plane", "such_places_per_nm2": 6.02, "r²SCAN": {"site_without_the_guest": {"neighbours": "12 Cu at a mean 2.53 Å", "Voronoi_volume_A3": 11.3}, "guest_to_neighbours_A": {"Cu": [2.39, 2.39, 2.41, 2.41, 2.52, 2.52, 2.53, 2.53, 2.53, 2.53, 2.54]}, "guest_Voronoi_volume_A3": 11.1, "largest_move_of_the_host_A": 0.09, "guest_Bader_charge_e": 0.13, "segregation_energy_eV": -0.08}}, {"form": "in place of Cu, 2.3 Å from the plane (the tightest site)", "such_places_per_nm2": 6.02, "r²SCAN": {"site_without_the_guest": {"neighbours": "12 Cu at a mean 2.50 Å", "Voronoi_volume_A3": 11.0}, "guest_to_neighbours_A": {"Cu": [2.41, 2.42, 2.45, 2.45, 2.46, 2.46, 2.5, 2.5, 2.51, 2.53, 2.53, 2.66]}, "guest_Voronoi_volume_A3": 10.9, "largest_move_of_the_host_A": 0.04, "guest_Bader_charge_e": 0.14, "segregation_energy_eV": -0.08}}, {"form": "in place of Cu, 3.1 Å from the plane", "such_places_per_nm2": 6.02, "r²SCAN": {"site_without_the_guest": {"neighbours": "11 Cu at a mean 2.49 Å", "Voronoi_volume_A3": 11.5}, "guest_to_neighbours_A": {"Cu": [2.39, 2.44, 2.45, 2.46, 2.47, 2.47, 2.48, 2.51, 2.51, 2.53, 2.53]}, "guest_Voronoi_volume_A3": 11.2, "largest_move_of_the_host_A": 0.05, "guest_Bader_charge_e": 0.17, "segregation_energy_eV": -0.07}}, {"form": "in place of Cu, 0.3 Å from the plane", "such_places_per_nm2": 6.02, "r²SCAN": {"site_without_the_guest": {"neighbours": "12 Cu at a mean 2.55 Å", "Voronoi_volume_A3": 11.5}, "guest_to_neighbours_A": {"Cu": [2.43, 2.43, 2.48, 2.48, 2.49, 2.5, 2.53, 2.53, 2.53, 2.53, 2.63, 2.89]}, "guest_Voronoi_volume_A3": 11.4, "largest_move_of_the_host_A": 0.08, "guest_Bader_charge_e": 0.1, "segregation_energy_eV": -0.06}}, {"form": "in place of Cu, 2.0 Å from the plane", "such_places_per_nm2": 6.02, "r²SCAN": {"site_without_the_guest": {"neighbours": "12 Cu at a mean 2.56 Å", "Voronoi_volume_A3": 11.7}, "guest_to_neighbours_A": {"Cu": [2.43, 2.43, 2.45, 2.49, 2.5, 2.53, 2.53, 2.57, 2.58, 2.59, 2.59, 2.88]}, "guest_Voronoi_volume_A3": 11.5, "largest_move_of_the_host_A": 0.06, "guest_Bader_charge_e": 0.09, "segregation_energy_eV": -0.06}}, {"form": "in place of Cu, 3.0 Å from the plane (the roomiest site)", "such_places_per_nm2": 6.02, "r²SCAN": {"site_without_the_guest": {"neighbours": "13 Cu at a mean 2.64 Å", "Voronoi_volume_A3": 12.6}, "guest_to_neighbours_A": {"Cu": [2.51, 2.52, 2.54, 2.54, 2.58, 2.61, 2.61, 2.62, 2.63, 2.63, 2.63, 2.78, 2.95]}, "guest_Voronoi_volume_A3": 12.3, "largest_move_of_the_host_A": 0.11, "guest_Bader_charge_e": 0.04, "segregation_energy_eV": 0.17}}], "lowest_form": {"segregation_energy_eV": {"r²SCAN": -0.13, "PBEsol": -0.13, "RPBE": -0.11}, "agreement": "The methods agree on the sign. In r²SCAN, PBEsol and RPBE the boundary binds the guest. They span 0.02 eV, or 15% of the largest."}, "cohesion": {"method": "The cell is parted at the weakest cut that was found for the clean boundary (others may be as weak) by 13 Å of vacuum, with a dipole correction, and relaxed. The change in the work of separation is the guest's energy on the faces less that in its lowest form at the boundary (Rice and Wang's measure), so a positive one strengthens it and a negative one embrittles it. This is ideal brittle parting, with no plasticity, and it matters only as far as the guest gathers there. r²SCAN relaxed 4 of the potential's forms on the faces.", "lab_check": "This sort passed its lab check, of the sign of a guest's effect on cohesion in metals. Most of those measurements are loose, and the size of the change is unchecked.", "with_the_guest_in_its_lowest_form_on_or_just_under_either_face": {"form": "in place of Cu, in the outermost plane of a face", "r²SCAN": {"site_without_the_guest": {"neighbours": "7 Cu at a mean 2.49 Å"}, "guest_to_neighbours_A": {"Cu": [2.41, 2.41, 2.42, 2.42, 2.47, 2.47, 2.6]}, "largest_move_of_the_host_A": 0.09, "guest_Bader_charge_e": 0.01, "change_in_work_function_eV": 0.08, "segregation_energy_eV": -0.42}, "change_in_work_of_separation_eV_per_guest": {"r²SCAN": -0.28, "PBEsol": -0.22, "RPBE": -0.12}, "at_this_coverage": {"r²SCAN": {"J_m2": -0.05, "percent_of_the_clean_work": -1.5}}, "agreement": "The methods agree on the sign. In r²SCAN, PBEsol and RPBE it lowers the work of separation of the boundary. They span 0.16 eV, or 57% of the largest."}, "with_the_guest_left_where_that_cut_finds_it": {"form": "in place of Cu, 0.7 Å beneath the outermost plane of a face, though open to the vacuum", "r²SCAN": {"site_without_the_guest": {"neighbours": "9 Cu at a mean 2.55 Å"}, "guest_to_neighbours_A": {"Cu": [2.47, 2.47, 2.49, 2.49, 2.52, 2.52, 2.53, 2.61, 2.62]}, "largest_move_of_the_host_A": 0.15, "guest_Bader_charge_e": -0.01, "change_in_work_function_eV": 0.02, "segregation_energy_eV": -0.25}, "change_in_work_of_separation_eV_per_guest": {"r²SCAN": -0.11, "PBEsol": -0.08, "RPBE": 0.01}, "at_this_coverage": {"r²SCAN": {"J_m2": -0.02, "percent_of_the_clean_work": -0.6}}, "agreement": "In r²SCAN and PBEsol it lowers the work of this parting, which isn't the easiest. In RPBE the value is within 0.05 eV of zero. They span 0.12 eV, or 109% of the largest."}}, "structure": {"about": "The lowest form at the boundary, relaxed in r²SCAN, in Å, from the guest outwards. The boundary is normal to z.", "cell": [[7.585, 0.0, 0.0], [0.0, 13.138, 0.0], [0.0, 0.0, 24.966]], "atoms": "Si 0.00 0.00 0.00; Cu 1.24 1.23 1.64; Cu -1.25 1.22 1.64; Cu 1.25 -2.05 -0.42; Cu -1.25 -2.05 -0.43; Cu -1.25 -0.23 -2.12; Cu 1.26 -0.23 -2.12; Cu 2.53 0.01 0.01; Cu -2.53 0.01 0.01; Cu -1.25 2.01 -1.05; Cu 1.26 2.01 -1.05; Cu -1.25 -1.34 1.98; Cu 1.27 -1.34 1.98; Cu 0.00 3.24 0.68; Cu 0.01 1.61 -3.21; Cu 0.01 0.11 3.60; Cu 0.00 -3.41 1.25; Cu 1.27 -2.52 -2.86; Cu -1.26 -2.52 -2.86; Cu -2.53 3.21 0.68; Cu 2.53 3.21 0.67; Cu 0.00 2.60 3.23; Cu 0.00 -3.99 -1.34; Cu 0.00 -0.88 -4.21; Cu 3.79 1.24 1.66; Cu 3.79 -2.06 -0.44; Cu -3.79 -0.23 -2.12; Cu -2.52 1.61 -3.20; Cu -2.52 0.10 3.58; Cu 2.53 1.61 -3.20; Cu 2.53 0.10 3.58; Cu -2.53 -3.39 1.24; Cu 2.53 -3.39 1.24; Cu -3.79 2.01 -1.06; Cu -3.79 -1.32 1.96; Cu 0.01 4.06 -2.04; Cu 0.01 -2.48 3.98; Cu 2.52 2.59 3.22; Cu -2.53 2.59 3.22; Cu 2.52 -3.98 -1.33; Cu -2.53 -3.98 -1.33; Cu -2.52 -0.88 -4.20; Cu 2.53 -0.88 -4.20; Cu -2.52 4.06 -2.03; Cu 2.53 4.05 -2.03; Cu -1.26 4.55 2.35; Cu 1.27 4.55 2.35; Cu -2.52 -2.48 3.97; Cu 2.54 -2.48 3.97; Cu -3.79 -2.52 -2.86; Cu -1.26 5.26 -0.05; Cu 1.27 5.26 -0.05; Cu 1.26 -5.34 0.23; Cu -1.27 -5.34 0.23; Cu -1.25 0.89 -5.28; Cu 1.28 0.89 -5.28; Cu -1.27 -4.52 3.02; Cu 1.27 -4.52 3.02; Cu -1.26 1.65 5.19; Cu 1.27 1.65 5.19; Cu -1.26 3.41 -4.28; Cu 1.28 3.41 -4.28; Cu -1.26 -0.78 5.56; Cu 1.28 -0.78 5.56; Cu 0.01 -3.30 -4.86; Cu -1.26 -4.93 -3.28; Cu 1.27 -4.93 -3.28; Cu -3.79 4.55 2.35; Cu 1.26 4.06 4.77; Cu -1.27 4.05 4.77; Cu -2.52 -3.30 -4.86; Cu 2.54 -3.29 -4.86; Cu -3.79 5.26 -0.05; Cu 3.79 -5.34 0.23; Cu -3.78 0.89 -5.28; Cu -1.26 -1.63 -6.29; Cu 1.28 -1.63 -6.29; Cu -3.79 -4.52 3.02; Cu -3.79 1.65 5.18; Cu -3.78 3.41 -4.28; Cu 0.00 -6.48 -1.68; Cu -3.78 -0.78 5.56; Cu 0.00 -6.50 1.93; Cu 0.02 2.66 -6.36; Cu -1.26 5.77 -3.64; Cu 1.27 5.77 -3.64; Cu -3.79 -4.93 -3.28; Cu -1.25 -3.15 6.19; Cu 1.28 -3.15 6.19; Cu 0.00 -4.96 5.15; Cu -2.53 -6.48 -1.68; Cu 2.53 -6.48 -1.68; Cu 2.52 -6.50 1.93; Cu -2.53 -6.50 1.93; Cu 0.01 0.90 7.19; Cu 3.79 4.05 4.76; Cu -2.51 2.66 -6.36; Cu 2.55 2.66 -6.36; Cu 0.02 0.17 -7.35; Cu -3.78 -1.63 -6.28; Cu 0.00 3.28 6.77; Cu -2.52 -4.96 5.15; Cu 2.53 -4.96 5.15; Cu 0.02 5.07 -5.71; Cu 1.26 6.35 4.05; Cu -1.27 6.35 4.05; Cu -2.52 0.90 7.19; Cu 2.54 0.90 7.19; Cu 0.01 -5.68 -5.29; Cu 0.02 -1.49 7.62; Cu -2.51 0.17 -7.35; Cu 2.54 0.17 -7.35; Cu -3.78 5.76 -3.64; Cu -3.78 -3.14 6.19; Cu -2.53 3.28 6.77; Cu 2.53 3.28 6.77; Cu -2.51 5.07 -5.71; Cu 2.54 5.07 -5.71; Cu -1.25 -3.99 -6.92; Cu 1.28 -3.99 -6.92; Cu -2.52 -5.68 -5.28; Cu -2.51 -1.49 7.62; Cu 2.54 -5.68 -5.29; Cu 2.55 -1.49 7.62; Cu 0.00 5.69 6.13; Cu 3.79 6.35 4.05; Cu -2.53 5.69 6.13; Cu 2.53 5.69 6.13; Cu -1.24 2.00 -8.44; Cu 1.28 2.00 -8.44; Cu 0.02 -2.29 -8.52; Cu -3.78 -3.99 -6.92; Cu -1.24 4.30 -7.71; Cu 1.29 4.30 -7.71; Cu 0.02 -3.91 8.27; Cu -2.51 -2.29 -8.52; Cu 2.55 -2.29 -8.52; Cu -1.25 -5.68 7.21; Cu 1.28 -5.68 7.21; Cu -1.25 0.14 9.20; Cu -1.25 2.58 8.83; Cu 1.28 2.58 8.83; Cu 1.28 0.14 9.20; Cu -3.77 2.00 -8.44; Cu -2.51 -3.91 8.27; Cu 2.55 -3.91 8.27; Cu -1.24 -0.25 -9.49; Cu 1.28 -0.25 -9.49; Cu -3.77 4.30 -7.71; Cu -1.26 4.94 8.21; Cu 1.27 4.94 8.21; Cu -1.25 -6.43 -7.29; Cu 1.28 -6.43 -7.29; Cu -3.78 -5.68 7.21; Cu -3.77 0.15 9.20; Cu -3.78 2.58 8.84; Cu -1.24 -2.27 9.62; Cu 1.29 -2.27 9.62; Cu 0.02 -4.88 -8.89; Cu -3.77 -0.25 -9.49; Cu -3.79 4.94 8.21; Cu -3.77 -6.43 -7.29; Cu -2.51 -4.88 -8.89; Cu 2.55 -4.88 -8.89; Cu -3.77 -2.27 9.62; Cu 0.02 1.75 -10.57; Cu 0.02 5.76 -9.24; Cu -1.24 3.82 -10.13; Cu 1.29 3.82 -10.13; Cu 0.02 1.69 10.80; Cu -2.51 1.75 -10.57; Cu 2.55 1.75 -10.57; Cu -1.24 -3.47 -10.52; Cu 1.29 -3.47 -10.52; Cu -2.50 5.76 -9.24; Cu 0.03 -0.81 11.15; Cu 2.55 5.76 -9.24; Cu -2.51 1.69 10.80; Cu 2.55 1.69 10.80; Cu 0.01 -6.40 9.27; Cu 0.01 4.28 10.44; Cu 0.02 -1.41 -11.24; Cu -1.24 -4.56 10.35; Cu 1.29 -4.56 10.35; Cu -2.50 -0.81 11.15; Cu -3.77 3.82 -10.13; Cu 2.55 -0.81 11.15; Cu -2.51 -6.40 9.27; Cu 2.54 -6.40 9.27; Cu -2.51 4.28 10.44; Cu 2.54 4.28 10.44; Cu -2.51 -1.41 -11.24; Cu 2.55 -1.41 -11.24; Cu -3.77 -3.47 -10.52; Cu -3.77 -4.56 10.35; Cu -1.24 0.55 -12.24; Cu 1.29 0.55 -12.24; Cu -1.24 -2.75 12.04; Cu 1.29 -2.75 12.04; Cu -1.24 -6.02 -10.81; Cu 1.29 -6.02 -10.81; Cu -3.77 0.55 -12.24; Cu -1.24 3.10 12.43; Cu 1.29 3.10 12.43; Cu 0.02 5.16 -11.81; Cu -3.77 -2.75 12.04; Cu -3.77 -6.02 -10.81; Cu -1.25 6.32 11.41; Cu 1.28 6.32 11.41; Cu -2.51 5.16 -11.81; Cu 2.55 5.16 -11.81; Cu -3.77 3.10 12.43; Cu 0.02 -4.82 12.48; Cu -3.77 6.32 11.41; Cu -2.51 -4.82 12.48; Cu 2.55 -4.82 12.48"}, "run_times": ["relaxations with the learned potential PET-MAD, which propose the guest's sites, 3 runs (108 to 216 atoms): 118 to 772 s each on 16 vCPUs (AMD EPYC, Intel Xeon).", "r²SCAN relaxation, 4 runs (108 to 109 atoms): 94 to 186 s each on 8 vCPUs (AMD EPYC).", "r²SCAN single point, with a search for lower electronic states, in the DFT code, 2 runs (108 atoms): 354 to 399 s each on 16 vCPUs (AMD EPYC).", "PBEsol stresses of the perfect crystal, for its lattice, in the DFT code (1 atoms): 4 s on 16 vCPUs (AMD EPYC).", "PBEsol single point, with a search for lower electronic states, in the DFT code, 2 runs (108 atoms): 319 to 565 s each on 8 vCPUs (AMD EPYC).", "RPBE stresses of the perfect crystal, for its lattice, in the DFT code (1 atoms): 5 s on 16 vCPUs (AMD EPYC).", "RPBE single point, with a search for lower electronic states, in the DFT code, 2 runs (108 atoms): 466 to 529 s each on 8 vCPUs (AMD EPYC).", "r²SCAN relaxation, 18 runs (216 to 217 atoms): 134 to 657 s each on 16 vCPUs (AMD EPYC, AMD EPYC 9755, Intel Xeon, Intel Xeon 6975P-C).", "r²SCAN single point, with a search for lower electronic states, in the DFT code, 4 runs (216 atoms): 59 to 107 s each on one H100.", "r²SCAN single point, with a search for lower electronic states, in the DFT code, 9 runs (216 atoms): 594 to 2,414 s each on 32 vCPUs (AMD EPYC, Intel Xeon).", "PBEsol single point, with a search for lower electronic states, in the DFT code, 2 runs (216 atoms): 695 to 2,614 s each on 16 vCPUs (AMD EPYC, Intel Xeon).", "RPBE single point, with a search for lower electronic states, in the DFT code, 2 runs (216 atoms): 1,270 to 2,165 s each on 16 vCPUs (Intel Xeon).", "PBEsol single point, with a search for lower electronic states, in the DFT code, 3 runs (216 atoms): 34 to 38 s each on one H100.", "RPBE single point, with a search for lower electronic states, in the DFT code, 3 runs (216 atoms): 38 to 42 s each on one H100."]}